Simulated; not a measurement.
{"film": "amorphous In–Ga–Zn oxide (In:Ga:Zn = 10:1:1)", "defect": "two H in an oxygen vacancy", "series": "Pairs of H in oxygen vacancies in amorphous In–Ga–Zn oxide (In:Ga:Zn = 10:1:1), from site to site", "method": "Plane-wave PAW DFT in our DFT code, at the one k-point (¼, ¼, ¼) and at the film's own fixed lattice. r²SCAN found the structures, with the middle of a smooth cutoff at 330 eV in the searches and then at 540 eV. HSE06, DD-PBE0 and HISS are single points at those structures, at 510 eV. DD-PBE0 has 1/ε∞ = 0.25 of exact exchange, by the film's calculated ε∞, and HISS is a double range-separated hybrid. An even number of electrons was relaxed without spin, and then tested for a lower magnetic state in r²SCAN, but in the hybrids only at saddles with a narrow gap. \"HSE06, relaxed\" is no single point, but has each structure converged again in HSE06. At each charge DFT relaxed starting structures about the site, and for a full shell that stayed there a learned potential proposed more. The lowest form at the site was taken, which needn't be the lowest in the cell. Where hops were searched, it then settled, step by step, into any lower minimum that it reaches with its electrons kept, either over less than 0.2 eV or, if that minimum is no hop away, by a way no higher than its lowest hop. Values are for the settled form unless they say otherwise. At charge 0 only forms with both H on metals were searched, and others may lie lower. At +2, which was searched less widely, the pair is H₂, or one H on metal with a hydroxyl near it. A hop moves an O or H by over 1.5 Å to another site, or changes what an H is bonded to. It keeps any trapped electrons at every minimum and saddle on its way, and in r²SCAN has a barrier back of at least 0.15 eV. Its barrier is r²SCAN's highest saddle over the start, with no zero-point energy or correction for images. Where it has several, those within 0.1 eV of that one were tested too, and some lower ones, as where its prefactor is large. Its rate adds the waiting time over any of them that lengthens the wait by a quarter or more in some method. An untested one may still be the slowest. A rate is along that one way, and counts no time in any minimum but the start. A hop's end may fall further. A single hop may be undone, so these aren't the activation energies of diffusion. Climbing-image nudged elastic bands (NEBs) ran towards the likeliest neighbouring minima. A saddle was sought at each hump, and any that converged was relaxed down both sides, until saddles, or NEBs with no hump, joined the two ends, or a few rounds had run. The lowest hops found are given, with each sort of end in turn. Rates are from harmonic transition-state theory with quantum modes and no thermal expansion, times Skodje and Truhlar's tunnelling factor for a parabolic barrier. A prefactor is one saddle's rate divided by exp(−barrier/kT), so it includes the zero-point energy, which the barrier leaves out. Every method's rate has r²SCAN's prefactor, in which any other mode within 15 cm⁻¹ of zero counts as 15. The modes are the whole cell's, at the lower cutoff. Structures and charges are r²SCAN's. In, Ga and Zn count as bonded to O within 2.65, 2.35 and 2.5 Å, and to H within 2.45, 2.2 and 2.25. A bond to O is broken or made if it passes that by 0.15 Å on both sides. Coordinates are in Å from the O, the vacant site, the H or the middle of two H.", "film's_making": "The film is modelled by 7 cubic, periodic and stoichiometric cells of 177 atoms, with no surface and no hydrogen of their own. A learned potential cooled each from a melt, at 30 K/ps from 1,900 to 700 K, at no pressure. Most compositions were cooled more slowly, but those like this one then tend to crystallise. 1 more of this film's cells was dropped for beginning to crystallise. r²SCAN relaxed the cells to zero pressure, though a cube keeps a shear stress of about 1 GPa, and aged them: it put a vacancy (neutral, and +2) or a proton at each O, or a hydride beside each metal atom, relaxed, undid that and relaxed again, and kept any form that was over 0.04 eV lower with no O–O or metal–metal bond. A wider search can still find lower ones. A sputtered or ALD film isn't made so, and its structure may differ.", "known_errors": "At 34 sites r²SCAN's search was repeated with twice the effort and another seed. Of their 50 lowest barriers, 37 stayed within 0.05 eV. The rest moved by a median of 24%, and three several-fold, mostly as the defect began in another form. At the full cutoff and with opposite finite differences, 12 hops' r²SCAN prefactors moved by 0.08 of a decade (root mean square; 20%), but the harmonic approximation itself wasn't tested. Converged again in cells eight times as large, in r²SCAN at the lower cutoff, 61 barriers moved by 0.10 eV (root mean square; 12% of their mean), and most where the defect rearranges the film widely. Nine more had saddles whose filled level lay over r²SCAN's conduction edge or within 0.3 eV of it, and at least four of those ionised. Even with their electrons kept at the defect, the nine fell by 25% on average (17% in HSE06 at those structures), and two by over 75%. At the same structures, 31 r²SCAN barriers differed in VASP by 0.05 eV (root mean square; 6%). Against the RPA at the same structures, 36 barriers of defects with H were on average 12% lower in r²SCAN, and 7 to 8% in HSE06 and DD-PBE0, while HISS's scattered by 12%. For 24 of bare vacancies, the root mean square difference was 5% in HSE06 and DD-PBE0, 10% in r²SCAN and 14% in HISS.", "lab_check": "We found no measured barrier or rate that is known to be this defect's, so these values are unchecked. Models of films' anneals and transistors' drift that were built on like calculations have missed their tests against measurements.", "cell": {"atoms": "In60 Ga6 Zn6 O105", "side_Å": 13.24, "film's_density_g/cm³": 6.57}, "site": "cell 3, site 150 (In3Zn), an O that was chosen at random, apart from its cell's others", "charges": [{"charge": "0", "start": {"vacant_O_site_in_the_perfect_film": {"its_metals_(and_how_many_O_each_has)": "In at 2.08 Å (4 O), Zn at 2.09 Å (5 O), In at 2.11 Å (5 O), In at 2.52 Å (6 O)", "Bader_charge_e": -1.27, "electron's_potential_energy_over_the_mean_at_O_eV": -0.1}, "hydrogen_is": "two H on metals", "hydrogen": [{"nearest_O_Å": 2.507, "its_metals": "In at 1.78 Å (4 O), In at 2.10 Å (5 O)", "other_H_Å": 3.082, "Bader_charge_e": -0.43}, {"nearest_O_Å": 2.542, "its_metals": "In at 1.94 Å (5 O), In at 1.95 Å (5 O)", "other_H_Å": 3.082, "Bader_charge_e": -0.46}]}, "search": "91 relaxations at neighbouring places, 30 NEBs and 34 saddles", "ionising": "It can give electrons to the conduction band, as it becomes one H on metal and a hydroxyl. In r²SCAN the lowest such way found has its top 1.25 eV over the start. That is only an upper bound, and has no rate, since the band lies well over its true edge at this k-point.", "hops": [{"hop": "H moves among the metals, but ends on the same ones", "saddles_on_the_way": 2, "at_the_highest": "a rearrangement on the way", "H_moves_Å": [0.32, 1.78], "film's_change": {"furthest_move": "O by 1.86 Å", "move_over_0.5_Å": "16 O, 1 Ga and 2 In", "bonds_broken": "9 In–O, 2 Ga–O and 1 Zn–O", "bonds_made": "12 In–O"}, "saddle": {"its_unstable_mode_moves_most": "O", "hydrogen": [{"nearest_O_Å": 2.631, "its_metals": "In at 1.90 Å (4 O), In at 1.93 Å (4 O)", "other_H_Å": 2.174, "Bader_charge_e": -0.44}, {"nearest_O_Å": 2.53, "its_metals": "In at 1.85 Å (4 O), In at 1.92 Å (5 O)", "other_H_Å": 2.174, "Bader_charge_e": -0.44}], "moving_O's_metals": "Ga at 1.84 Å (4 O), In at 2.11 Å (4 O)", "atoms_within_3.5_Å_of_the_moving_O_xyz": "O 0.00 0.00 0.00; Ga -1.15 1.39 -0.36; In -0.18 -1.71 -1.22; H 2.40 -1.19 0.10; In -2.11 -0.87 1.43; O -0.47 2.74 0.77; O -2.79 0.79 0.26; In 2.84 0.38 -0.78; O -1.44 -2.59 0.28; O 0.50 -1.78 2.39; O -1.37 -0.70 -2.63; O -0.97 2.02 -2.10; O -1.14 0.59 2.90; H 1.35 -2.83 -0.87; In 0.62 1.99 2.51; O 1.99 -0.11 -2.67; In 2.53 -1.10 2.02; O 2.21 2.33 -1.24", "imaginary_wavenumber_cm⁻¹": 103}, "end": {"hydrogen_is": "two H on metals", "hydrogen": [{"nearest_O_Å": 2.64, "its_metals": "In at 1.90 Å (4 O), In at 1.92 Å (4 O)", "other_H_Å": 2.243, "Bader_charge_e": -0.44}, {"nearest_O_Å": 2.514, "its_metals": "In at 1.88 Å (5 O), In at 1.91 Å (5 O)", "other_H_Å": 2.243, "Bader_charge_e": -0.45}]}, "end_over_the_start_eV": {"r²SCAN": 0.96, "HSE06": 0.93, "DD-PBE0": 0.93, "HISS": 0.85, "HSE06, relaxed": 0.89}, "barrier_eV": {"r²SCAN": 1.12, "HSE06": 1.06, "DD-PBE0": 1.06, "HISS": 0.97, "HSE06, relaxed": 1.03}, "barrier's_range_across_methods": {"eV": 0.16, "percent_of_their_mean": 15}, "zero-point_change_eV": 0.04, "rates": {"100 °C": {"prefactor_THz": 4.9, "log10_of_the_rate_per_second": {"r²SCAN": -2.5, "HSE06": -1.6, "DD-PBE0": -1.7, "HISS": -0.4, "HSE06, relaxed": -1.3}, "range_in_decades": 2.1, "H's_rate_over_D's": 1.0}, "250 °C": {"prefactor_THz": 6.7, "log10_of_the_rate_per_second": {"r²SCAN": 2.0, "HSE06": 2.6, "DD-PBE0": 2.6, "HISS": 3.5, "HSE06, relaxed": 2.9}, "range_in_decades": 1.5, "H's_rate_over_D's": 1.0}, "400 °C": {"prefactor_THz": 7.7, "log10_of_the_rate_per_second": {"r²SCAN": 4.5, "HSE06": 4.9, "DD-PBE0": 4.9, "HISS": 5.7, "HSE06, relaxed": 5.2}, "range_in_decades": 1.2, "H's_rate_over_D's": 1.0}}}, {"hop": "from two H on metals to one H on metal and a hydroxyl", "saddles_on_the_way": 1, "H_moves_Å": [2.96, 0.12], "film's_change": {"furthest_move": "O by 0.54 Å", "move_over_0.5_Å": "1 O and 1 In", "bonds_made": "1 In–O"}, "saddle": {"its_unstable_mode_moves_most": "H", "hydrogen": [{"nearest_O_Å": 1.579, "its_metals": "In at 1.79 Å (3 O)", "other_H_Å": 3.204, "Bader_charge_e": -0.04}, {"nearest_O_Å": 2.605, "its_metals": "In at 1.87 Å (5 O), In at 1.95 Å (5 O)", "other_H_Å": 3.204, "Bader_charge_e": -0.45}], "atoms_within_3.5_Å_of_the_moving_H_xyz": "H 0.00 0.00 0.00; O 0.25 -0.10 1.56; In -0.59 -1.14 -1.25; In 0.26 1.95 1.54; O -1.70 -2.02 0.51; In -2.20 -0.55 1.87; O 2.05 2.11 -0.10; O -2.03 1.50 1.86; In 1.74 -1.46 2.23; H -0.30 3.18 0.25; O 0.98 -2.45 -1.82; O -3.37 0.45 -0.24; In -2.44 1.70 -1.69; O 2.93 -1.83 0.53", "imaginary_wavenumber_cm⁻¹": 970}, "end": {"hydrogen_is": "one H on metal and a hydroxyl", "hydrogen": [{"nearest_O_Å": 0.972, "next_O_Å": 2.29, "between_those_O_Å": 2.81, "nearest_O's_metals": "In at 2.14 Å (5 O), In at 2.20 Å (5 O)", "other_H_Å": 3.906, "Bader_charge_e": 0.58}, {"nearest_O_Å": 2.563, "its_metals": "In at 1.96 Å (5 O), In at 1.96 Å (5 O)", "other_H_Å": 3.906, "Bader_charge_e": -0.48}], "trapped_electrons": {"of_the_highest_filled_level": "In with 3 O has 27% (and gains 0.72 e), In with 5 O has 9% (and gains 0.23 e)", "closest_of_those_metals": "In–In at 3.06 Å, against 3.53 in the perfect film"}}, "end_over_the_start_eV": {"r²SCAN": -0.43, "HSE06": -0.52, "DD-PBE0": -0.5, "HISS": -0.39, "HSE06, relaxed": -0.53}, "barrier_eV": {"r²SCAN": 1.16, "HSE06": 1.22, "DD-PBE0": 1.23, "HISS": 1.38, "HSE06, relaxed": 1.22}, "barrier's_range_across_methods": {"eV": 0.22, "percent_of_their_mean": 18}, "zero-point_change_eV": -0.03, "rates": {"100 °C": {"prefactor_THz": 89.0, "log10_of_the_rate_per_second": {"r²SCAN": -1.7, "HSE06": -2.5, "DD-PBE0": -2.6, "HISS": -4.7, "HSE06, relaxed": -2.5}, "range_in_decades": 3.0, "H's_rate_over_D's": 2.1}, "250 °C": {"prefactor_THz": 58.0, "log10_of_the_rate_per_second": {"r²SCAN": 2.6, "HSE06": 2.0, "DD-PBE0": 1.9, "HISS": 0.5, "HSE06, relaxed": 2.0}, "range_in_decades": 2.1, "H's_rate_over_D's": 1.7}, "400 °C": {"prefactor_THz": 49.0, "log10_of_the_rate_per_second": {"r²SCAN": 5.0, "HSE06": 4.6, "DD-PBE0": 4.5, "HISS": 3.4, "HSE06, relaxed": 4.6}, "range_in_decades": 1.6, "H's_rate_over_D's": 1.6}}, "notes": ["At the end, in r²SCAN, the highest filled level lies over the conduction edge or within 0.3 eV of it, so in a larger cell the band may take its electrons."]}, {"hop": "from two H on metals to H₂", "saddles_on_the_way": 3, "H_moves_Å": [2.43, 4.28], "film's_change": {"furthest_move": "O by 1.44 Å", "move_over_0.5_Å": "13 O, 3 In and 1 Ga", "bonds_broken": "11 In–O and 2 Ga–O", "bonds_made": "11 In–O"}, "saddle": {"its_unstable_mode_moves_most": "H", "hydrogen": [{"nearest_O_Å": 2.687, "its_metals": "In at 1.94 Å (3 O), In at 2.18 Å (4 O)", "other_H_Å": 1.099, "Bader_charge_e": -0.21}, {"nearest_O_Å": 2.547, "its_metals": "In at 1.92 Å (5 O), In at 2.34 Å (5 O)", "other_H_Å": 1.099, "Bader_charge_e": -0.36}], "atoms_within_3.5_Å_of_the_moving_H_xyz": "H 0.00 0.00 0.00; H 0.78 0.69 0.36; In -0.05 -1.84 0.61; In -2.08 0.41 -0.54; In 0.83 2.53 -0.18; O -1.42 2.25 0.38; O 1.02 -1.04 2.28; Zn -0.24 -0.67 -2.79; In 0.61 0.98 2.68; O 2.01 -0.20 -2.14; O 0.15 2.09 -2.16; O -2.12 -1.00 -2.28; O 1.35 -3.01 -0.34; O -1.39 0.37 3.01", "imaginary_wavenumber_cm⁻¹": 943}, "end": {"hydrogen_is": "H₂", "hydrogen": [{"nearest_O_Å": 2.487, "its_metals": "In at 2.29 Å (5 O), In at 2.37 Å (3 O)", "other_H_Å": 0.754, "Bader_charge_e": -0.14}, {"nearest_O_Å": 2.195, "its_metals": "In at 2.43 Å (5 O)", "other_H_Å": 0.754, "Bader_charge_e": 0.12}], "trapped_electrons": {"of_the_highest_filled_level": "In with 3 O has 21% (and gains 0.64 e), In with 4 O has 13% (and gains 0.43 e)", "closest_of_those_metals": "In–In at 2.88 Å, against 3.53 in the perfect film"}}, "end_over_the_start_eV": {"r²SCAN": 0.45, "HSE06": 0.2, "DD-PBE0": 0.2, "HISS": -0.04, "HSE06, relaxed": 0.16}, "barrier_eV": {"r²SCAN": 1.83, "HSE06": 1.77, "DD-PBE0": 1.79, "HISS": 1.78, "HSE06, relaxed": 1.72}, "barrier's_range_across_methods": {"eV": 0.11, "percent_of_their_mean": 6}, "zero-point_change_eV": -0.02, "rates": {"100 °C": {"prefactor_THz": 200.0, "log10_of_the_rate_per_second": {"HSE06": -9.6, "DD-PBE0": -9.9, "HISS": -9.7, "HSE06, relaxed": -9.0}, "range_in_decades": 0.9, "H's_rate_over_D's": 2.6}, "250 °C": {"prefactor_THz": 130.0, "log10_of_the_rate_per_second": {"HSE06": -2.9, "DD-PBE0": -3.1, "HISS": -3.0, "HSE06, relaxed": -2.5}, "range_in_decades": 0.6, "H's_rate_over_D's": 1.9}, "400 °C": {"prefactor_THz": 110.0, "log10_of_the_rate_per_second": {"HSE06": 0.8, "DD-PBE0": 0.7, "HISS": 0.7, "HSE06, relaxed": 1.2}, "range_in_decades": 0.5, "H's_rate_over_D's": 1.7}}, "notes": ["At the saddle, in r²SCAN, the highest filled level lies over the conduction edge or within 0.3 eV of it, so in a larger cell the band may take its electrons."]}]}], "note_on_the_runs": "A run of rough relaxations has up to four, with the time of all and the steps of the longest.", "run_times": ["rough r²SCAN relaxations of a search, in our DFT code, 24 runs (178 atoms): 321 to 887 s each on 8 vCPUs (AMD EPYC, Intel Xeon).", "rough r²SCAN bands, with their saddles and descents, in our DFT code, 30 runs (178 atoms): 143 to 4,519 s each on 8 vCPUs (AMD EPYC, Intel Xeon).", "r²SCAN saddle search and single point, in our DFT code, 4 runs (178 atoms): 217 to 324 s each on 8 vCPUs (AMD EPYC).", "single points in HSE06, DD-PBE0, HISS, with the search for lower states, in our DFT code, 6 runs (178 atoms): 39 to 100 s each on one H200.", "HSE06 saddle search and single point, in our DFT code, 3 runs (178 atoms): 30 to 35 s each on one H200.", "r²SCAN relaxation and single point, in our DFT code, 3 runs (178 atoms): 169 to 377 s each on 8 vCPUs (AMD EPYC, Intel Xeon).", "HSE06 relaxation and single point, in our DFT code, 3 runs (178 atoms): 24 to 28 s each on one H200.", "the whole cell's rough r²SCAN force constants, by finite differences, in our DFT code, 4 runs (178 atoms): 180 to 227 s each on one H200.", "the whole cell's rough r²SCAN force constants, by finite differences, in our DFT code (178 atoms): 256 s on one H100.", "single points in r²SCAN, HSE06, DD-PBE0, HISS, with the search for lower states, in our DFT code, 2 runs (178 atoms): 46 to 53 s each on one H100."]}